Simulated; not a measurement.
{"series": "The ideal strength of zinc-blende crystals in biaxial tension in (1 0 0)", "what_changes": "the crystal", "about": "These values are gathered from the members' own records, and the series may have further members that aren't given here. A pair of members is compared in the methods that have both. The methods disagree on it if two put it in opposite orders, each by more than any stated margin, and it's otherwise too close to tell if one is within that margin. Signs are counted likewise. A percentage is null where the mean size is within the margin. Agreement between methods doesn't show that they're right.", "quantities": [{"quantity": "the peak stress, in GPa", "methods_and_checks": ["The ideal strength is the first peak of the true stress against the engineering strain, along a path that keeps the cell's periodicity and the symmetry that the load leaves. It is an upper bound for a crystal with no defects, and real ones usually fail far below it. Each functional followed its own path in VASP 6.6.1 (a patched build), but any value of HSE06's is an estimate from a single point. Values of this sort haven't been checked against measurements."], "members": [{"member": "zinc-blende BAs", "r2SCAN": 30.1, "PBEsol": 28.5, "RPBE": 26.6, "HSE06": 31.4}, {"member": "zinc-blende AlAs", "note": "HSE06's estimate is rough, since on its coarser k-mesh the same estimate of r²SCAN's own stress is 9% off.", "r2SCAN": 14.7, "PBEsol": 10.4, "RPBE": 11.8, "HSE06": 14.9}, {"member": "zinc-blende SiC", "r2SCAN": 55.2, "PBEsol": 50.7, "RPBE": 48.7, "HSE06": 58.4}, {"member": "zinc-blende GaAs", "note": "HSE06's estimate is rough, since on its coarser k-mesh the same estimate of r²SCAN's own stress is 8% off.", "r2SCAN": 11.8, "PBEsol": 9.26, "RPBE": 9.4, "HSE06": 12.0}, {"member": "zinc-blende GaSb", "r2SCAN": 7.25, "PBEsol": 5.72, "RPBE": 5.94, "HSE06": 7.89}, {"member": "zinc-blende CdTe", "note": "In r²SCAN the path becomes unstable at about 19.9% strain and 6.23 GPa, which is 80% of its highest stress, by a soft phonon at q = (0, 1, 0). Beyond that the crystal would leave this path. It may fail there, or turn into a less symmetric form that carries more, which wasn't followed. HSE06's estimate is rough, since on its coarser k-mesh the same estimate of r²SCAN's own stress is 18% off.", "r2SCAN": 7.76, "PBEsol": 5.6, "RPBE": 6.62, "HSE06": 9.25}, {"member": "zinc-blende InP", "note": "HSE06's estimate is rough, since on its coarser k-mesh the same estimate of r²SCAN's own stress is 14% off.", "r2SCAN": 11.3, "PBEsol": 8.72, "RPBE": 9.67, "HSE06": 11.9}, {"member": "zinc-blende InAs", "r2SCAN": 8.58, "PBEsol": 6.58, "RPBE": 7.16, "HSE06": 9.08}], "agreement": {"margin": 0.2, "all methods": {"on_each_member's_sign": {"agree": 8, "disagree": 0}, "on_each_pair's_order": {"agree": 25, "disagree": 1, "too_close_to_tell": 2}}, "PBEsol against r2SCAN": {"on_each_member's_sign": {"agree": 8, "disagree": 0}, "on_each_pair's_order": {"agree": 27, "disagree": 0, "too_close_to_tell": 1}, "mean_difference": -2.65, "mean_absolute_difference_as_percent_of_the_mean_size": 14.5, "mean_absolute_difference_in_changes_between_members_as_percent_of_their_mean_size": 7.8}, "RPBE against r2SCAN": {"on_each_member's_sign": {"agree": 8, "disagree": 0}, "on_each_pair's_order": {"agree": 27, "disagree": 1}, "mean_difference": -2.6, "mean_absolute_difference_as_percent_of_the_mean_size": 14.2, "mean_absolute_difference_in_changes_between_members_as_percent_of_their_mean_size": 11.5}, "HSE06 against r2SCAN": {"on_each_member's_sign": {"agree": 8, "disagree": 0}, "on_each_pair's_order": {"agree": 26, "disagree": 0, "too_close_to_tell": 2}, "mean_difference": 1.02, "mean_absolute_difference_as_percent_of_the_mean_size": 5.5, "mean_absolute_difference_in_changes_between_members_as_percent_of_their_mean_size": 6.4}}}, {"quantity": "the strain at the peak, in per cent", "methods_and_checks": ["The ideal strength is the first peak of the true stress against the engineering strain, along a path that keeps the cell's periodicity and the symmetry that the load leaves. It is an upper bound for a crystal with no defects, and real ones usually fail far below it. Each functional followed its own path in VASP 6.6.1 (a patched build), but any value of HSE06's is an estimate from a single point. Values of this sort haven't been checked against measurements."], "members": [{"member": "zinc-blende BAs", "r2SCAN": 24.0, "PBEsol": 22.0, "RPBE": 24.0}, {"member": "zinc-blende AlAs", "note": "HSE06's estimate is rough, since on its coarser k-mesh the same estimate of r²SCAN's own stress is 9% off.", "r2SCAN": 22.0, "PBEsol": 18.0, "RPBE": 20.0}, {"member": "zinc-blende SiC", "r2SCAN": 28.0, "PBEsol": 26.0, "RPBE": 28.0}, {"member": "zinc-blende GaAs", "note": "HSE06's estimate is rough, since on its coarser k-mesh the same estimate of r²SCAN's own stress is 8% off.", "r2SCAN": 21.1, "PBEsol": 16.0, "RPBE": 20.0}, {"member": "zinc-blende GaSb", "r2SCAN": 16.0, "PBEsol": 12.0, "RPBE": 17.0}, {"member": "zinc-blende CdTe", "note": "In r²SCAN the path becomes unstable at about 19.9% strain and 6.23 GPa, which is 80% of its highest stress, by a soft phonon at q = (0, 1, 0). Beyond that the crystal would leave this path. It may fail there, or turn into a less symmetric form that carries more, which wasn't followed. HSE06's estimate is rough, since on its coarser k-mesh the same estimate of r²SCAN's own stress is 18% off.", "r2SCAN": 26.0, "PBEsol": 20.0, "RPBE": 27.0}, {"member": "zinc-blende InP", "note": "HSE06's estimate is rough, since on its coarser k-mesh the same estimate of r²SCAN's own stress is 14% off.", "r2SCAN": 22.0, "PBEsol": 18.0, "RPBE": 22.0}, {"member": "zinc-blende InAs", "r2SCAN": 20.0, "PBEsol": 15.5, "RPBE": 20.0}], "agreement": {"margin": 2.0, "all methods": {"on_each_member's_sign": {"agree": 8, "disagree": 0}, "on_each_pair's_order": {"agree": 16, "disagree": 0, "too_close_to_tell": 12}}, "PBEsol against r2SCAN": {"on_each_member's_sign": {"agree": 8, "disagree": 0}, "on_each_pair's_order": {"agree": 16, "disagree": 0, "too_close_to_tell": 12}, "mean_difference": -3.95, "mean_absolute_difference_as_percent_of_the_mean_size": 17.6, "mean_absolute_difference_in_changes_between_members_as_percent_of_their_mean_size": 36.7}, "RPBE against r2SCAN": {"on_each_member's_sign": {"agree": 8, "disagree": 0}, "on_each_pair's_order": {"agree": 18, "disagree": 0, "too_close_to_tell": 10}, "mean_difference": -0.138, "mean_absolute_difference_as_percent_of_the_mean_size": 2.8, "mean_absolute_difference_in_changes_between_members_as_percent_of_their_mean_size": 25.7}}}]}